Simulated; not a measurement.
{"formula": "K2PI5", "space_group": "I4mm", "property": "effective masses", "method": {"name": "r²SCAN+rVV10 without spin–orbit coupling or phonons, as the bare bands' conductivity masses, averaged over each edge's carriers at 300 K", "program": "The DFT code and BoltzTraP2 26.3.1", "known_error": "In our tests against HSE06 with spin–orbit coupling, r²SCAN's mean masses were 8% off for the electrons of 12 semiconductors and 13% off for the holes of nine, which were mostly too light."}, "notes": ["A carrier's mass is the harmonic mean over directions.", "The distance to the next band is the least at one k-point, among the states within 0.1 eV of the edge.", "Spin–orbit coupling on its heavy atoms can change the masses markedly.", "Coordinates of k are in the reciprocal axes of the conventional cell.", "The remaining notes are on the crystal's structure and ground state.", "The gap of a halide in r²SCAN+rVV10 is typically 25 to 35% too narrow, by our tests.", "With spin–orbit coupling a gap in r²SCAN+rVV10 is usually too narrow, so it needn't be nearer the real one than the gap without."], "structure": {"cell": {"a": 8.34, "c": 9.588}, "sites": [["K", "4b", 0, 0.5, 0], ["P", "2a", 0, 0, 0.2308], ["I", "2a", 0, 0, -0.0248], ["I", "8c", 0.2372, 0.2372, 0.2513]], "relaxed_in": "r²SCAN+rVV10", "starting_structure": "a guess, made by putting other elements into a known structure and scaling its cell"}, "values": {"electron_mass_mₑ": 0.51, "electron_masses_by_direction_mₑ": {"in the ab plane": 0.39, "along c": 1.2}, "electron_density_of_states_mass_mₑ": 1.4, "effective_density_of_conduction_states_at_300_K_per_cm3": 4.2e+19, "conduction_bottom_at": "zone-boundary point k = (0.5, 0, 0.5)", "distance_to_the_next_conduction_band_eV": 0.92, "hole_mass_mₑ": 1.9, "hole_masses_by_direction_mₑ": {"in the ab plane": 1.4, "along c": 5.0}, "hole_density_of_states_mass_mₑ": 4.3, "effective_density_of_valence_states_at_300_K_per_cm3": 2.2e+20, "valence_top_at": "near k = (0.61, 0.39, 0.01)", "distance_to_the_next_valence_band_eV": 0.2}, "ground_state": {"method": "r²SCAN+rVV10", "program": "dft", "energy_above_hull_meV_per_atom": 69, "magnetic_order": "none"}, "run_times": {"this_property": ["r²SCAN+rVV10 single point with band energies, 2 runs (8 atoms, 3×3×3 k-mesh): 12 s (bands at 1 k-point) and 15 s (bands at 27 k-points) on 4 vCPUs (Intel Xeon).", "r²SCAN+rVV10 single point with band energies, 5 runs (8 atoms, 3×3×3 k-mesh): from 9 s (bands at 258 k-points) to 39 s (bands at 320 k-points) on 16 vCPUs, summing to 1.8 min.", "BoltzTraP2, band interpolation and Boltzmann transport (8 atoms, 5 bands, 478 irreducible k-points): 10 s on 4 vCPUs (AMD EPYC).", "Together these used 31 vCPU-minutes."]}}